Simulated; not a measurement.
{"material": "Fd-3m Si(111) on R-3 CrGeTe₃(0001)", "family": "junctions of semiconductors and insulators", "design": {"substrate": "CrGeTe3", "film": "Si", "fit": 1}, "method": "One abrupt interface between two stoichiometric slabs in vacuum, at 0 K, with the film strained to the substrate. Indices are on the axes of each space group's standard setting. Each crystal was relaxed beforehand in r²SCAN+rVV10 in VASP. The learned potential PET-MAD ranked its faces and endings, and with D3 chose the arrangement, and but for magnetic metals and some other magnets set the film's thinning and inner displacements and each slab's far face, which DFT holds as they are. r²SCAN+rVV10 in our DFT code (PAW, 480 eV, dipole correction) relaxed up to 6 Å on each side of the interface, and the same atoms of each slab alone, for up to three pairs of endings. The values are those of the pair with the highest work of separation less the cost of its two cuts, which is the potential's less what the bare slabs gain in DFT. A bare slab of diamond, Si, Ge or SiC is then run again, as a single point, from parallel and opposed spins on its atoms that lack a fourth neighbour. If that lowers it by over 0.02 J/m², the joined cell is run from the same start, in both directions. A cell that spin lowers by over 0.005 J/m², and leaves with a force of over 0.3 eV/Å, is relaxed again with it, and each cell's lowest state counts. That is done for the first pair of endings, and for any other that trails it by less than the first's bare slabs gain plus 0.15 J/m², and their ranking then counts each joined cell's gain too. Band edges are those of the unstrained bulk crystals in HSE06, plus any spin–orbit shift, lined up by the atoms' potentials in each slab's middle, and followed to the interface along any field there. The spin–orbit shifts of CrGeTe₃ are HSE06's own, on that build. They're how far the whole zone's edges move, against the mean potential, when the coupling is turned on.", "check_against_measurements": {"summary": "The valence offsets were compared with published measurements on 103 pairs, whatever face was measured, and the conduction offsets on 40, many of them derived from measured gaps. They were 0.91 and 0.93 eV off (root mean square). Half of the valence offsets were within 0.38 eV, but 19 missed by over 1 eV, and the worst by 3.9 eV. Sorted afterwards, those with a face that is said to be made neutral by a partly filled plane, or with a warning of a field, did no better than predicting no change, and those with a gap of over 6 eV were about 1.2 eV off. The work and the dipole are unchecked. About a fifth of the library was added after this comparison: most of its magnets, ordered alloys and semimetals, every crystal of over 24 atoms, and those with Pr, Nd or a noble gas.", "properties": {"valence offset": {"bar": "missed, with a mean error in a change of 0.92 eV, against a bar of 0.35 and 1.76 for predicting no change", "least_change_taken_as_resolved": "0.95 eV"}, "conduction offset": {"bar": "missed, with a mean error in a change of 0.70 eV, against a bar of 0.35 and 1.42 for predicting no change", "least_change_taken_as_resolved": "0.95 eV"}}}, "known_limit": "Our DFT code often warns that a k-mesh, which is shifted off Γ, lacks the crystal's symmetry. For 107 bulk crystals with that warning, the HSE06 gaps were within 0.1 eV of VASP's. Its effect on the slabs is untested.", "warnings": ["HSE06 can miss a magnet's gap by over 1 eV. It makes those of iron(III)'s and chromium(III)'s oxides too wide, and those of manganese(II)'s compounds too narrow.", "Nothing tests how far the two crystals would react in time, or whether this interface could be grown. Other faces, endings or oxygen contents can give very different values."], "caution": "Some of these results are doubtful; see the notes after them.", "substrate": {"formula": "CrGeTe3", "space_group": "R-3", "lattice_lengths_A": [6.875, 6.875, 20.793], "face": "(0001)", "cells_in_the_ending": 1, "outer_planes_before_relaxing": "Te₃, Ge at 0.5 Å, Cr₂ at 1.7 Å, Ge at 2.9 Å", "on_the_relaxed_bare_face": "each element's outermost atom lies at a depth of 0.0 Å for Te, 0.5 Å for Ge and 1.7 Å for Cr", "hse06_gap_eV": 0.55, "r2scan_rvv10_gap_without_spin_orbit_coupling_eV": 0.65, "spin_orbit_coupling_included": true, "bare_ionisation_energy_eV": 5.11, "bare_electron_affinity_eV": 4.56}, "film": {"formula": "Si", "space_group": "Fd-3m", "lattice_lengths_A": [5.431, 5.431, 5.431], "face": "(111)", "cells_in_the_ending": 1, "outer_planes_before_relaxing": "Si, Si at 0.8 Å", "note": "The lattice lengths are the unstrained crystal's, and the bare levels the strained film's.", "hse06_gap_eV": 1.12, "r2scan_rvv10_gap_without_spin_orbit_coupling_eV": 0.72, "spin_orbit_coupling_included": false, "bare_ionisation_energy_eV": 5.32, "bare_electron_affinity_eV": 4.21}, "fit": "3 cells of Si(111) on 1 of CrGeTe₃(0001), with [1-21] along [2-1-10], in 40.9 Å² and 91 atoms; the film is strained by +3.4% and +3.4% in the plane and −1.4% along its normal", "values": {"valence_offset_eV": -0.72, "conduction_offset_eV": -0.16, "work_of_separation_J_per_m2": 0.8, "shortest_distance_across_A": 2.65, "interface_dipole_eV": -0.51, "alignment": "staggered (type II), with the lower conduction edge in Si and the higher valence edge in CrGeTe₃"}, "standard_errors": {}, "definitions": {"valence_offset_eV": "The film's valence edge less the substrate's.", "conduction_offset_eV": "The film's conduction edge less the substrate's.", "work_of_separation_J_per_m2": "The energy to part the interface into two relaxed slabs, with the film still strained.", "shortest_distance_across_A": "The shortest distance between an atom of the substrate and one of the film.", "interface_dipole_eV": "How far joining raises the film's levels against the substrate's, from where a common vacuum level puts them."}, "search": ["the learned potential PET-MAD, with D3's dispersion, relaxed 32 placings, and has a work of separation of 0.64 J/m² for this one", "CrGeTe₃ ends, before relaxing and in one cell of its face, in Te₃, Ge at 0.5 Å, Cr₂ at 1.7 Å, Ge at 2.9 Å", "Si ends, before relaxing and in one cell of its face, in Si, Si at 0.8 Å", "the far face of Si, away from the interface, is capped with hydrogen, which the count of atoms includes", "the potential has no spin, and was given Al in place of Cr", "in the search, magnetic CrGeTe₃ kept its bulk's structure throughout"], "other_endings": [], "bonding": "shortest distance across 2.65 Å (Si–Te, the film's atom first); contacts within 1.17 times their covalent radii and 0.7 Å of both atoms' shortest: Si–Te 7.3 per nm² at 2.65 Å", "magnetism": ["bulk CrGeTe₃ is ferromagnetic, with 3.3 µB on Cr and 3.0 µB for each formula unit, which came lowest from 8 collinear starts in VASP's r²SCAN before it was relaxed, though another nearly ties with it; longer and non-collinear orders weren't tried, and the real crystal's may differ", "in our DFT code's spheres, which differ from VASP's, its magnetic atoms nearest the interface have 3.5 to 3.6 µB on Cr, against 3.2 µB on Cr at the bare face; inside the slab they have 3.2 µB on Cr", "CrGeTe₃'s spin–orbit shifts are for one arbitrary direction of its spins", "in their lowest states, the joined cell has 25.8 µB, and its parts 25.0"], "moments_of_the_structures_atoms_bohr_magnetons": [-0.09, -0.09, -0.09, 0.03, 3.2, 3.19, 0.03, -0.09, -0.09, -0.09, -0.09, -0.09, -0.09, 0.03, 3.2, 3.2, 0.03, -0.09, -0.09, -0.09, -0.09, -0.09, -0.09, 0.03, 3.21, 3.21, 0.03, -0.09, -0.09, -0.09, -0.08, -0.08, -0.08, 0.04, 3.57, 3.51, -0.01, -0.03, -0.03, -0.04, -0.0, 0.0, -0.0, -0.0, -0.0, -0.0, 0.0, 0.0, 0.0, 0.0, 0.0, -0.0, 0.01, 0.01, -0.0, 0.05, -0.0, 0.0, -0.0, -0.0, -0.0, -0.0, 0.0, 0.0, 0.0, 0.0, 0.0, 0.0, 0.0, 0.01, 0.01, -0.0, 0.06, -0.0, 0.0, -0.0, -0.0, -0.0, -0.0, 0.0, 0.0, 0.0, 0.0, 0.0, 0.0, 0.0, 0.01, 0.01, -0.0, 0.06, -0.0], "structure": {"cell_A": [[6.875, 0.0, 0.0], [3.438, 5.954, 0.0], [0.0, 0.0, 64.0]], "symbols": "Te Te Te Ge Cr Cr Ge Te Te Te Te Te Te Ge Cr Cr Ge Te Te Te Te Te Te Ge Cr Cr Ge Te Te Te Te Te Te Ge Cr Cr Ge Te Te Te Si Si Si Si Si Si Si Si Si Si Si Si Si Si Si Si H Si Si Si Si Si Si Si Si Si Si Si Si Si Si Si Si H Si Si Si Si Si Si Si Si Si Si Si Si Si Si Si Si H", "substrate_atoms": 40, "positions_from_the_learned_potential_A": [[2.15, 0.2, 6.7], [5.62, 1.76, 6.7], [2.54, 3.99, 6.7], [6.88, 3.97, 7.23], [3.44, 1.98, 8.4], [6.88, 0.0, 8.44], [6.88, 3.97, 9.61], [1.29, 1.78, 10.15], [4.69, 0.22, 10.15], [4.34, 3.95, 10.15], [9.03, 4.17, 13.63], [5.62, 5.73, 13.63], [5.97, 2.0, 13.63], [3.44, 1.98, 14.16], [3.44, 5.95, 15.33], [6.88, 3.97, 15.37], [3.44, 1.98, 16.54], [8.16, 5.75, 17.08], [4.69, 4.19, 17.08], [7.78, 1.96, 17.08], [5.59, 2.19, 20.56], [2.19, 3.75, 20.56], [2.54, 0.02, 20.56], [3.44, 5.95, 21.09], [6.88, 3.97, 22.26], [3.44, 1.98, 22.31], [3.44, 5.95, 23.47], [4.72, 3.77, 24.01], [8.13, 2.21, 24.01], [7.78, 5.93, 24.01], [2.15, 0.2, 27.49], [5.62, 1.76, 27.49], [2.54, 3.99, 27.49], [6.88, 3.97, 28.02], [3.44, 1.98, 29.19], [6.88, 0.0, 29.24], [6.88, 3.97, 30.41], [1.29, 1.78, 30.94], [4.69, 0.22, 30.94], [4.34, 3.95, 30.94], [6.86, 3.94, 55.81], [5.72, 5.92, 55.1], [5.71, 5.92, 52.75], [4.56, 3.94, 52.01], [4.56, 3.94, 49.66], [6.85, 3.94, 48.92], [6.85, 3.94, 46.57], [5.7, 5.93, 45.83], [5.7, 5.93, 43.47], [4.56, 3.94, 42.74], [4.56, 3.94, 40.38], [6.85, 3.94, 39.64], [6.85, 3.95, 37.3], [5.71, 5.93, 36.57], [5.71, 5.93, 34.21], [4.56, 3.94, 33.56], [6.86, 3.94, 57.3], [3.42, 5.92, 55.81], [5.72, 1.95, 55.1], [5.71, 1.96, 52.75], [8.0, 5.92, 52.01], [8.0, 5.93, 49.66], [10.29, 5.93, 48.92], [10.29, 5.93, 46.57], [5.7, 1.96, 45.83], [5.7, 1.96, 43.47], [8.0, 5.93, 42.74], [8.0, 5.93, 40.38], [10.29, 5.93, 39.64], [10.29, 5.93, 37.29], [5.71, 1.96, 36.58], [5.71, 1.96, 34.21], [8.01, 5.94, 33.55], [3.42, 5.92, 57.3], [3.42, 1.95, 55.81], [2.28, 3.94, 55.1], [9.15, 3.94, 52.75], [8.0, 1.96, 52.01], [8.0, 1.96, 49.66], [3.41, 1.96, 48.92], [3.41, 1.96, 46.57], [9.14, 3.94, 45.83], [9.14, 3.94, 43.47], [8.0, 1.96, 42.74], [8.0, 1.96, 40.38], [3.41, 1.96, 39.64], [3.41, 1.96, 37.29], [9.14, 3.94, 36.57], [9.15, 3.95, 34.21], [1.13, 1.95, 33.55], [3.42, 1.95, 57.3]], "relaxed_positions_A": [[2.15, 0.2, 6.7], [5.62, 1.76, 6.7], [2.54, 3.99, 6.7], [6.88, 3.97, 7.23], [3.44, 1.98, 8.4], [6.88, 0.0, 8.44], [6.88, 3.97, 9.61], [1.29, 1.78, 10.15], [4.69, 0.22, 10.15], [4.34, 3.95, 10.15], [9.03, 4.17, 13.63], [5.62, 5.73, 13.63], [5.97, 2.0, 13.63], [3.44, 1.98, 14.16], [3.44, 5.95, 15.33], [6.88, 3.97, 15.37], [3.44, 1.98, 16.54], [8.16, 5.75, 17.08], [4.69, 4.19, 17.08], [7.78, 1.96, 17.08], [5.59, 2.19, 20.56], [2.19, 3.75, 20.56], [2.54, 0.02, 20.56], [3.44, 5.95, 21.09], [6.88, 3.97, 22.26], [3.44, 1.98, 22.31], [3.44, 5.95, 23.47], [4.72, 3.77, 24.01], [8.13, 2.21, 24.01], [7.78, 5.93, 24.01], [2.16, 0.19, 27.46], [5.63, 1.78, 27.45], [2.52, 3.99, 27.45], [6.87, 3.97, 28.05], [3.44, 1.98, 29.09], [6.87, -0.0, 29.14], [6.87, 3.97, 30.46], [1.29, 1.74, 30.92], [4.72, 0.25, 30.92], [4.3, 3.96, 30.92], [6.87, 3.94, 55.84], [5.72, 5.92, 55.13], [5.72, 5.93, 52.78], [4.57, 3.94, 52.04], [4.57, 3.94, 49.69], [6.86, 3.94, 48.95], [6.86, 3.94, 46.6], [5.71, 5.93, 45.86], [5.71, 5.93, 43.51], [4.57, 3.94, 42.77], [4.57, 3.94, 40.41], [6.86, 3.94, 39.68], [6.86, 3.94, 37.32], [5.71, 5.93, 36.59], [5.72, 5.92, 34.23], [4.56, 3.95, 33.56], [6.87, 3.94, 57.34], [3.43, 5.92, 55.84], [5.72, 1.95, 55.13], [5.72, 1.96, 52.78], [8.01, 5.93, 52.04], [8.0, 5.93, 49.69], [10.29, 5.93, 48.95], [10.29, 5.93, 46.6], [5.71, 1.96, 45.86], [5.71, 1.96, 43.51], [8.0, 5.93, 42.77], [8.0, 5.93, 40.41], [10.29, 5.93, 39.68], [10.29, 5.93, 37.32], [5.71, 1.96, 36.59], [5.72, 1.97, 34.24], [8.01, 5.94, 33.56], [3.43, 5.92, 57.34], [3.43, 1.95, 55.84], [2.28, 3.94, 55.13], [9.15, 3.94, 52.78], [8.01, 1.96, 52.04], [8.0, 1.96, 49.69], [3.42, 1.96, 48.95], [3.42, 1.96, 46.6], [9.15, 3.94, 45.86], [9.15, 3.94, 43.51], [8.0, 1.96, 42.77], [8.0, 1.96, 40.41], [3.42, 1.96, 39.68], [3.42, 1.96, 37.32], [9.14, 3.94, 36.59], [9.14, 3.95, 34.23], [1.13, 1.95, 33.56], [3.43, 1.95, 57.34]], "largest_force_eV_per_A": 0.074}, "spins_of_the_dangling_bonds": ["from a start with opposed spins, and in our DFT code's spheres, the 3 atoms with dangling bonds on Si's joining face keep 0.24 to 0.25 µB, of both signs, when it's bare, and 0.05 to 0.06 µB in the joined cell", "spin on the dangling bonds of its joining face lowers Si's bare slab by 0.19 J/m², once it's relaxed again", "starting the dangling bonds with spin lowers the joined cell by next to nothing"], "notes_on_the_results": {"warnings": ["Alone, the slab of Si isn't fully reconstructed, and only its spins keep states out of the depths of its gap. Its bare levels, the dipole and the work may therefore be far from a real surface's, and so may the line-up where the crystals hardly bond.", "The joined cell has next to no gap in r²SCAN, so the offsets depend on how the states there are filled.", "The dangling bonds' spins were started only in the collinear ways that the method names, on structures that were found without them. r²SCAN often favours magnetism too much, and the real face may have none.", "The comparison with measurements had no search of the whole zone, and took every spin–orbit shift from r²SCAN, so it doesn't test how the edges of CrGeTe₃ are found here."]}, "run_times": ["structure search with the learned potential PET-MAD and D3 (91 atoms): 133 s on 16 vCPUs (AMD EPYC).", "r²SCAN+rVV10 potentials and edges of a bulk crystal in our DFT code, 2 runs (2 to 10 atoms): 5 to 16 s each on 16 vCPUs (AMD EPYC, Intel Xeon).", "HSE06 band edges of a bulk crystal in our DFT code, 2 runs (2 to 10 atoms): 6 to 57 s each on 16 vCPUs (Intel Xeon).", "r²SCAN+rVV10 relaxation of a slab in our DFT code, 3 runs (40 to 91 atoms): 62 to 1,109 s each on 16 vCPUs (AMD EPYC, Intel Xeon).", "r²SCAN+rVV10 single point of a slab in our DFT code, 3 runs (40 to 91 atoms): 19 to 367 s each on 16 vCPUs (AMD EPYC, Intel Xeon).", "r²SCAN+rVV10 single point of a slab, from further starts of its spins, in our DFT code, 5 runs (51 to 91 atoms): 35 to 306 s each on 16 vCPUs (Intel Xeon).", "r²SCAN+rVV10 relaxation of a slab, from further starts of its spins, in our DFT code (51 atoms): 323 s on 16 vCPUs (Intel Xeon).", "HSE06 band edges of CrGeTe₃, at listed points and over the zone, in our DFT code (10 atoms): 70 s on 16 vCPUs (AMD EPYC).", "HSE06 band edges of CrGeTe₃ over the zone, without and with spin–orbit coupling, each started from r²SCAN, in our DFT code (10 atoms): 4,321 s on 16 vCPUs (Intel Xeon).", "HSE06 band edges of Si, at listed points and over the zone, in our DFT code (2 atoms): 7 s on 16 vCPUs (AMD EPYC)."]}